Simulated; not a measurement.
{"reaction": "BHBr2 + SiH4 → BH2Br + SiH3Br", "what": "Exchange of ligands in the gas: Br on B changes places with H on the Si of SiH4.", "about": "One reaction of two uncharged molecules in the gas. The first is a precursor for atomic layer or chemical vapour deposition, a fragment of one or the product of its earlier exchanges, and the other a co-reactant, etchant, by-product or radical that it may meet. Such reactions run where doses overlap, and are only analogues of those on a surface. The reaction was listed by rule, so the same pair may react faster in another way, and its molecules may never have been made. Each is taken as a monomer, though some, such as BH3 and many of Al's, dimerise. Formulas show which atoms are joined, and no multiple bonds.", "method": {"program": "PySCF 2.15.1, in Gaussian basis sets with density fitting. Elements beyond Kr have scalar-relativistic core potentials, and lighter ones no relativity.", "search": "The learned potential OrbMol-v2 searched each molecule's shapes, conformers and spins. It sought the path from random guesses with the bonds half made, and by drawing the free molecules together, and followed each saddle down on both sides. Isomers of one complex are taken to interconvert freely.", "structures": "The lowest few forms of each molecule and the lowest path's saddles were relaxed in ωB97X-D3(BJ), in def2-TZVP with def2-SVP on C and H. So were that path's intermediates, and the reactants' complex and the deepest one where the potential binds them by over 34 kJ/mol, in one whole spin. That functional also gave the harmonic vibrations (by finite differences), the dipoles, the Mayer bond orders and the Hirshfeld charges, whose free atoms are spherical, spin-restricted Hartree–Fock ones.", "energies": "Single points on those structures in def2-TZVPD, with no counterpoise correction. ωB97M-V is the main method, and each molecule has the spin that is lowest in it. Open shells are unrestricted, and so is a singlet saddle, pair's complex or molecule with a partly filled d shell, where ωB97X-D3(BJ) finds that lower. Those states were tested for stability only in that functional, from which the others start. The d⁰ molecules of Cr, Ru and Os were tested too, unless a doubt says otherwise, but are taken as open shells only where all four functionals prefer that by 8 kJ/mol or more, since exact exchange favours it. Other singlet molecules are restricted and untested. r²SCAN has no exact exchange, and usually puts barriers too low. Spin–orbit coupling is left out, but for the levels of free O, OH and halogen atoms, which are from separate first-order PBE0 runs in our DFT code.", "CCSD(T)": "On restricted Hartree–Fock orbitals with a frozen core, in def2-TZVPP, plus MP2's change on going to def2-QZVPP. It isn't extrapolated to a complete basis. Transition metals' outer s and p shells, and the d shells of Ga to Br and In to I, are correlated in these valence bases with no counterpoise correction, which overbinds their saddles and complexes (by up to 26 kJ/mol, or 39%, in a few tests in MP2).", "thermal_terms": "Ideal gases at 1 bar, of rigid rotors with unscaled harmonic vibrations, each in one conformer. The entropy of modes under about 100 cm⁻¹ is damped by Grimme's formula. All the methods share these terms.", "rates": "Transition-state theory from the free reactants over each saddle, with Eckart's tunnelling. That is in series with their meeting, as hard spheres 5 Å across, and with the products' parting, by detailed balance with such a meeting (or for a single product, with its falling apart at kT/h). They're forward rates, in the limit of high pressure, with any complex in a steady state. An error of 10 kJ/mol changes one eightfold at 300 °C. The shared entropies' error can be tenfold too, and isn't in the spread."}, "known_errors": ["Against measurements on small molecules, ωB97M-V missed three of our five marks. Its reaction enthalpies are off by 7 kJ/mol on average (8%) in 27 cases with no transition metal, which passed, and by 20 (24%) in 14 with one, which missed. Its 16 rates of abstraction are off threefold on average, which passed. Its 12 other rates are off twentyfold, and their changes between like cases by 106%, which missed. The worst are its only two of transition metals: Ti(NMe2)4 with NH3 is ten million times too slow, for no known reason, and Fe(CO)4 with H2, which changes spin, 20,000 times too fast. Its 20 activation energies are off by 7 kJ/mol (42%), which missed. In that order CCSD(T), which lacks that Ti case, is off by 6%, 16%, elevenfold, eightfold and 21%. Four more cases have no calculated rate. Nearly all the rates are of silanes and germanes, and none is of Mo, W, Ru, Rh or Ir, nor of an exchange between centres, a silylation, an addition to an oxo or a transfer of O.", "In 47 random cases with a rate, most of them small, a separate search from other random starts gave one over ten times higher in 1 (2%), by 300,000 times, and over ten times lower in 2.", "DFT refines only the potential's lowest saddle for a stage, unless that fails. "], "molecules": {"BHBr2": {"spin": "singlet", "reacting_bonds": ["B–Br 1.89 Å, order 1.34"], "charges_e": ["B +0.12"], "dipole_D": 0.44, "symmetry_number": 2}, "SiH4": {"spin": "singlet", "reacting_bonds": ["Si–H 1.48 Å, order 0.96"], "charges_e": ["Si +0.29"], "dipole_D": 0.0, "symmetry_number": 12}, "BH2Br": {"spin": "singlet", "reacting_bonds": ["B–H 1.19 Å, order 0.98"], "charges_e": ["B +0.15"], "dipole_D": 0.66, "symmetry_number": 2}, "SiH3Br": {"spin": "singlet", "reacting_bonds": ["Si–Br 2.21 Å, order 1.13"], "charges_e": ["Si +0.31"], "dipole_D": 1.37, "symmetry_number": 3}}, "reaction_enthalpy_at_298_K_kJ_mol": {"ωB97M-V": -7.5, "PW6B95-D3(BJ)": -5.4, "PBE0-D3(BJ)": -4.5, "r²SCAN-D4": -2.6, "CCSD(T)": -5.2, "range": "4.9 kJ/mol, of values near zero", "signs": "agree"}, "of_which_zero_point_kJ_mol": 3.5, "reaction_entropy_at_298_K_J_mol_K": 12.5, "ωB97M-V_reaction_free_energy_at_1_bar_kJ_mol": {"100 °C": -12.2, "200 °C": -13.5, "300 °C": -14.8, "400 °C": -16.1}, "paths": [{"whole_spin": "singlet", "tries": 192, "path": "The lowest found. A lower one may exist.", "stages": [{"saddle_between": "the reactants' complex and the products' complex, by descents in DFT", "imaginary_mode_cm-1": "301i", "enthalpy_over_the_free_reactants_at_298_K_kJ_mol": {"ωB97M-V": 66.5, "PW6B95-D3(BJ)": 58.2, "PBE0-D3(BJ)": 53.1, "r²SCAN-D4": 63.0, "CCSD(T)": 75.7, "range": "22.6 kJ/mol, 36% of their mean size", "signs": "agree"}, "of_which_zero_point_kJ_mol": 12.4, "entropy_at_298_K_J_mol_K": -144.3, "parting": ["B–Br 2.10 Å, order 0.82", "Si–H 1.84 Å, order 0.30"], "forming": ["B–H 1.24 Å, order 0.65", "Si–Br 2.50 Å, order 0.61"], "other_bonds_between_the_two": ["B–Si 2.44 Å, order 0.22"], "charge_on_the_first_reactants_atoms_e": -0.12, "structure_Å": "Br 0.00 0.00 0.00; B 1.68 0.95 -0.40; H 2.68 0.53 0.08; Br 1.47 2.98 0.11; Si 0.60 2.29 -2.13; H -0.60 3.11 -1.87; H 1.64 3.01 -2.89; H 0.12 1.10 -2.87; H 1.85 1.03 -1.63"}]}], "rates": {"°C": [100, 200, 300, 400], "log10_rate_constant_cm3_per_molecule_and_s": {"ωB97M-V": [-23.3, -21.1, -19.7, -18.7], "PW6B95-D3(BJ)": [-22.1, -20.2, -19.0, -18.1], "PBE0-D3(BJ)": [-21.4, -19.7, -18.5, -17.7], "r²SCAN-D4": [-22.8, -20.7, -19.4, -18.4], "CCSD(T)": [-24.6, -22.2, -20.6, -19.4], "range": [3.2, 2.5, 2.1, 1.7]}, "ωB97M-V_log10_chance_per_collision": [-13.9, -11.8, -10.4, -9.4], "ωB97M-V_limited_at_300_°C_by": "a saddle", "ωB97M-V_tunnelling_factor_at_the_highest_saddle": [1.1, 1.0, 1.0, 1.0]}, "run_times": ["search over shapes, conformers and spins, with the learned potential OrbMol-v2, 4 runs (4 to 5 atoms): 12 to 15 s each on 4 vCPUs (AMD EPYC, Intel Xeon).", "ωB97X-D3(BJ) relaxations and vibrations, and single points in four functionals, in PySCF, 4 runs (4 to 5 atoms): 24 to 90 s each on 4 vCPUs (AMD EPYC).", "search for a reaction's path, with the learned potential OrbMol-v2, 2 runs (9 atoms): 147 to 155 s each on 16 vCPUs (AMD EPYC, Intel Xeon).", "ωB97X-D3(BJ) saddle search and vibrations, and single points in four functionals, in PySCF (9 atoms): 569 s on 8 vCPUs (AMD EPYC).", "CCSD(T) in a triple-zeta basis, and MP2 in that and a quadruple-zeta one, in PySCF, 2 runs (4 to 9 atoms): 49 to 356 s each on 8 vCPUs (AMD EPYC).", "CCSD(T) in a triple-zeta basis, and MP2 in that and a quadruple-zeta one, in PySCF, 3 runs (4 to 5 atoms): 31 to 48 s each on 4 vCPUs (AMD EPYC)."]}